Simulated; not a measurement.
{"formula": "Bi6TiV2O16", "space_group": "C2", "property": "Raman spectrum", "method": {"name": "harmonic modes at Γ, from force constants, Born charges and Raman tensors by perturbation theory in r²SCAN, with Placzek's formula for a powder's areas at 532 nm and 300 K, off resonance", "program": "The DFT code, with our own scripts for the modes, their symmetries and their areas", "known_error": "In our tests on 40 insulators, half of 110 measured Raman lines were met within 1.4%, and nine in ten within 7%; the line of largest area was the one that is measured strongest in 8 of 10 crystals (whose spectra we took from memory), and no efficiency was set against a measured one."}, "notes": ["Strongest means of largest area. Widths aren't calculated, and a narrow line may stand taller.", "Only a few kinds of bond are examined in naming a mode's motion, so it may also stretch others.", "The vibrations are calculated without spin–orbit coupling, which can shift them with such heavy atoms.", "Stability away from Γ wasn't calculated."], "caution": "Some of these results are doubtful; see the notes after them.", "structure": {"cell": {"a": 15.642, "b": 5.554, "c": 11.473, "beta": 133.17}, "sites": [["Bi", "4c", 0.0059, 0, 0.3481], ["Bi", "4c", 0.164, 0.4983, 0.6794], ["Bi", "4c", 0.1757, 0.5588, 0.0157], ["Ti", "2a", 0, 0.966, 0], ["V", "4c", 0.1341, 0.4544, 0.2794], ["O", "2b", 0, 0.2461, 0.5], ["O", "2b", 0, 0.7611, 0.5], ["O", "4c", 0.0443, 0.6943, 0.1606], ["O", "4c", 0.0575, 0.1956, 0.1632], ["O", "4c", 0.1468, 0.4368, 0.4359], ["O", "4c", 0.1468, 0.7355, 0.8224], ["O", "4c", 0.1473, 0.915, 0.0664], ["O", "4c", 0.1499, 0.2307, 0.8182], ["O", "4c", 0.263, 0.4749, 0.3267]], "relaxed_in": "r²SCAN", "starting_structure": "a guess, made by putting other elements into another crystal's structure, and relaxing or resizing it with learned potentials"}, "values": {"lines_allowed_by_symmetry": 72, "strongest_line_cm-1": 890, "strongest_line_percent_of_area": 12, "strongest_line_efficiency_1e-9_per_cm_per_sr": 440, "total_efficiency_1e-9_per_cm_per_sr": 3600, "lines": [{"frequency_cm-1": 33, "symmetry": "B", "area_percent_of_strongest": null, "kinetic_energy_and_motion": "O 73%"}, {"frequency_cm-1": 47, "symmetry": "A", "area_percent_of_strongest": null, "kinetic_energy_and_motion": "Bi 50%, O 29%, V 15%"}, {"frequency_cm-1": 47, "symmetry": "B", "area_percent_of_strongest": null, "kinetic_energy_and_motion": "Bi 69%, O 27%"}, {"frequency_cm-1": 56, "symmetry": "B", "area_percent_of_strongest": 2, "kinetic_energy_and_motion": "Bi 86%"}, {"frequency_cm-1": 65, "symmetry": "A", "area_percent_of_strongest": 48, "kinetic_energy_and_motion": "Bi 81%, O 18%"}, {"frequency_cm-1": 73, "symmetry": "A", "area_percent_of_strongest": 3, "kinetic_energy_and_motion": "Bi 91%"}, {"frequency_cm-1": 75, "symmetry": "B", "area_percent_of_strongest": 9, "kinetic_energy_and_motion": "Bi 55%, O 28%"}, {"frequency_cm-1": 77, "symmetry": "A", "area_percent_of_strongest": 30, "kinetic_energy_and_motion": "Bi 90%"}, {"frequency_cm-1": 81, "symmetry": "B", "area_percent_of_strongest": 17, "kinetic_energy_and_motion": "Bi 81%"}, {"frequency_cm-1": 81, "symmetry": "B", "area_percent_of_strongest": 14, "kinetic_energy_and_motion": "Bi 73%, O 23%"}, {"frequency_cm-1": 83, "symmetry": "A", "area_percent_of_strongest": 16, "kinetic_energy_and_motion": "Bi 71%, O 23%"}, {"frequency_cm-1": 86, "symmetry": "B", "area_percent_of_strongest": 3, "kinetic_energy_and_motion": "Bi 49%, O 46%"}, {"frequency_cm-1": 98, "symmetry": "B", "area_percent_of_strongest": 9, "kinetic_energy_and_motion": "Bi 52%, O 41%"}, {"frequency_cm-1": 101, "symmetry": "A", "area_percent_of_strongest": 34, "kinetic_energy_and_motion": "Bi 58%, O 32%"}, {"frequency_cm-1": 111, "symmetry": "B", "area_percent_of_strongest": 9, "kinetic_energy_and_motion": "O 47%, Bi 29%, V 19%"}, {"frequency_cm-1": 112, "symmetry": "A", "area_percent_of_strongest": 7, "kinetic_energy_and_motion": "O 47%, Bi 44%"}, {"frequency_cm-1": 112, "symmetry": "A", "area_percent_of_strongest": 11, "kinetic_energy_and_motion": "O 62%, Bi 20%, V 17%"}, {"frequency_cm-1": 126, "symmetry": "A", "area_percent_of_strongest": 17, "kinetic_energy_and_motion": "O 54%, Bi 35%"}, {"frequency_cm-1": 129, "symmetry": "B", "area_percent_of_strongest": 33, "kinetic_energy_and_motion": "Bi 63%, O 30%"}, {"frequency_cm-1": 134, "symmetry": "B", "area_percent_of_strongest": 7, "kinetic_energy_and_motion": "O 50%, Bi 48%"}, {"frequency_cm-1": 139, "symmetry": "A", "area_percent_of_strongest": 5, "kinetic_energy_and_motion": "Bi 74%, O 25%"}, {"frequency_cm-1": 146, "symmetry": "A", "area_percent_of_strongest": 4, "kinetic_energy_and_motion": "O 59%, Bi 36%"}, {"frequency_cm-1": 147, "symmetry": "B", "area_percent_of_strongest": 2, "kinetic_energy_and_motion": "Bi 48%, O 37%"}, {"frequency_cm-1": 157, "symmetry": "B", "area_percent_of_strongest": 5, "kinetic_energy_and_motion": "O 55%, Bi 39%"}, {"frequency_cm-1": 166, "symmetry": "A", "area_percent_of_strongest": 10, "kinetic_energy_and_motion": "O 50%, Bi 47%"}, {"frequency_cm-1": 167, "symmetry": "A", "area_percent_of_strongest": 20, "kinetic_energy_and_motion": "Bi 81%, O 17%"}, {"frequency_cm-1": 184, "symmetry": "A", "area_percent_of_strongest": 34, "kinetic_energy_and_motion": "O 63%, V 29%; shifts VO₄ groups"}, {"frequency_cm-1": 211, "symmetry": "B", "area_percent_of_strongest": 4, "kinetic_energy_and_motion": "O 84%"}, {"frequency_cm-1": 222, "symmetry": "A", "area_percent_of_strongest": 51, "kinetic_energy_and_motion": "O 77%, Bi 17%"}, {"frequency_cm-1": 232, "symmetry": "B", "area_percent_of_strongest": 4, "kinetic_energy_and_motion": "O 85%"}, {"frequency_cm-1": 255, "symmetry": "A", "area_percent_of_strongest": 6, "kinetic_energy_and_motion": "O 66%, Ti 29%"}, {"frequency_cm-1": 259, "symmetry": "B", "area_percent_of_strongest": 6, "kinetic_energy_and_motion": "O 94%"}, {"frequency_cm-1": 271, "symmetry": "A", "area_percent_of_strongest": 28, "kinetic_energy_and_motion": "O 60%, Ti 26%"}, {"frequency_cm-1": 272, "symmetry": "B", "area_percent_of_strongest": 16, "kinetic_energy_and_motion": "O 68%, Ti 27%; bends VO₄ groups"}, {"frequency_cm-1": 274, "symmetry": "B", "area_percent_of_strongest": 8, "kinetic_energy_and_motion": "O 83%"}, {"frequency_cm-1": 279, "symmetry": "A", "area_percent_of_strongest": 8, "kinetic_energy_and_motion": "O 95%"}, {"frequency_cm-1": 282, "symmetry": "B", "area_percent_of_strongest": 9, "kinetic_energy_and_motion": "O 80%"}, {"frequency_cm-1": 298, "symmetry": "A", "area_percent_of_strongest": 16, "kinetic_energy_and_motion": "O 90%"}, {"frequency_cm-1": 304, "symmetry": "B", "area_percent_of_strongest": 13, "kinetic_energy_and_motion": "O 91%; bends VO₄ groups"}, {"frequency_cm-1": 306, "symmetry": "A", "area_percent_of_strongest": 12, "kinetic_energy_and_motion": "O 95%; bends VO₄ groups"}, {"frequency_cm-1": 321, "symmetry": "A", "area_percent_of_strongest": 15, "kinetic_energy_and_motion": "O 91%; bends VO₄ groups"}, {"frequency_cm-1": 330, "symmetry": "B", "area_percent_of_strongest": 3, "kinetic_energy_and_motion": "O 85%"}, {"frequency_cm-1": 333, "symmetry": "B", "area_percent_of_strongest": 4, "kinetic_energy_and_motion": "O 88%"}, {"frequency_cm-1": 341, "symmetry": "B", "area_percent_of_strongest": 3, "kinetic_energy_and_motion": "O 68%, Ti 16%; bends VO₄ groups"}, {"frequency_cm-1": 354, "symmetry": "A", "area_percent_of_strongest": 2, "kinetic_energy_and_motion": "O 93%"}, {"frequency_cm-1": 363, "symmetry": "B", "area_percent_of_strongest": 1, "kinetic_energy_and_motion": "O 86%"}, {"frequency_cm-1": 366, "symmetry": "A", "area_percent_of_strongest": 8, "kinetic_energy_and_motion": "O 94%"}, {"frequency_cm-1": 377, "symmetry": "A", "area_percent_of_strongest": 5, "kinetic_energy_and_motion": "O 90%; bends VO₄ groups"}, {"frequency_cm-1": 381, "symmetry": "B", "area_percent_of_strongest": 6, "kinetic_energy_and_motion": "O 80%"}, {"frequency_cm-1": 395, "symmetry": "A", "area_percent_of_strongest": 25, "kinetic_energy_and_motion": "O 79%"}, {"frequency_cm-1": 397, "symmetry": "B", "area_percent_of_strongest": 10, "kinetic_energy_and_motion": "O 70%, V 18%"}, {"frequency_cm-1": 409, "symmetry": "B", "area_percent_of_strongest": 5, "kinetic_energy_and_motion": "O 88%"}, {"frequency_cm-1": 417, "symmetry": "A", "area_percent_of_strongest": 6, "kinetic_energy_and_motion": "O 73%, V 19%"}, {"frequency_cm-1": 429, "symmetry": "B", "area_percent_of_strongest": 2, "kinetic_energy_and_motion": "O 79%, Ti 15%"}, {"frequency_cm-1": 436, "symmetry": "B", "area_percent_of_strongest": 4, "kinetic_energy_and_motion": "O 90%"}, {"frequency_cm-1": 442, "symmetry": "A", "area_percent_of_strongest": 2, "kinetic_energy_and_motion": "O 98%"}, {"frequency_cm-1": 451, "symmetry": "B", "area_percent_of_strongest": "<1", "kinetic_energy_and_motion": "O 95%"}, {"frequency_cm-1": 455, "symmetry": "A", "area_percent_of_strongest": 2, "kinetic_energy_and_motion": "O 99%"}, {"frequency_cm-1": 515, "symmetry": "A", "area_percent_of_strongest": 6, "kinetic_energy_and_motion": "O 95%"}, {"frequency_cm-1": 519, "symmetry": "B", "area_percent_of_strongest": "<1", "kinetic_energy_and_motion": "O 96%"}, {"frequency_cm-1": 522, "symmetry": "A", "area_percent_of_strongest": 2, "kinetic_energy_and_motion": "O 96%"}, {"frequency_cm-1": 559, "symmetry": "B", "area_percent_of_strongest": "<1", "kinetic_energy_and_motion": "O 95%"}, {"frequency_cm-1": 585, "symmetry": "B", "area_percent_of_strongest": 7, "kinetic_energy_and_motion": "O 83%; stretches Ti–O"}, {"frequency_cm-1": 622, "symmetry": "A", "area_percent_of_strongest": 4, "kinetic_energy_and_motion": "O 94%; stretches Ti–O"}, {"frequency_cm-1": 704, "symmetry": "B", "area_percent_of_strongest": 11, "kinetic_energy_and_motion": "O 72%, V 27%; stretches V–O antisymmetrically"}, {"frequency_cm-1": 729, "symmetry": "A", "area_percent_of_strongest": 8, "kinetic_energy_and_motion": "O 69%, V 29%; stretches V–O antisymmetrically"}, {"frequency_cm-1": 790, "symmetry": "B", "area_percent_of_strongest": 1, "kinetic_energy_and_motion": "O 70%, V 30%; stretches V–O antisymmetrically"}, {"frequency_cm-1": 827, "symmetry": "A", "area_percent_of_strongest": 31, "kinetic_energy_and_motion": "O 67%, V 33%; stretches V–O antisymmetrically"}, {"frequency_cm-1": 855, "symmetry": "B", "area_percent_of_strongest": "<1", "kinetic_energy_and_motion": "O 74%, V 25%; stretches V–O"}, {"frequency_cm-1": 890, "symmetry": "A", "area_percent_of_strongest": 100, "kinetic_energy_and_motion": "O 78%, V 22%; stretches V–O"}, {"frequency_cm-1": 900, "symmetry": "B", "area_percent_of_strongest": 1, "kinetic_energy_and_motion": "O 86%; stretches V–O"}, {"frequency_cm-1": 906, "symmetry": "A", "area_percent_of_strongest": 8, "kinetic_energy_and_motion": "O 92%; stretches V–O"}], "optical_modes_by_where_symmetry_allows_them": {"Raman and infrared": "35A + 37B"}, "mean_electronic_permittivity": 5.44}, "ground_state": {"method": "r²SCAN", "program": "dft", "energy_above_hull_meV_per_atom": 0, "magnetic_order": "none"}, "notes_on_the_results": {"notes": ["Its lines under 50 cm⁻¹ aren't counted among the strongest, in the shares or in the efficiencies. They lie close to the laser's own line, and their areas go nearly as the inverse square of an unsure frequency. As calculated, and in percent of the strongest line above 50 cm⁻¹, those areas are 1 at 33, 37 at 47 and 30 at 47 cm⁻¹.", "In the vibration at 890 cm⁻¹, with the largest move of an atom taken as 0.1 Å, the first-order changes of length include −0.01 to +0.13 Å for V–O (1.67 to 1.76 Å long, and changing most at 1.67).", "For the three strongest lines above 50 cm⁻¹, the sites with at least 15% of the kinetic energy are: O5 (67%) and V (22%) in the A line at 890 cm⁻¹; O6 (41%) in the A line at 222 cm⁻¹; Bi1 (48%) and Bi2 (26%) in the A line at 65 cm⁻¹. An element's sites are numbered in the structure's order.", "With a least direct gap of only 2.57 eV in r²SCAN, the Raman strengths are rough, and in our test a gap of 1.2 eV gave ZnO the wrong strongest line. They grow fast as a gap narrows, so any error in the gap shows in them, and a laser of 2.33 eV that is near the real gap, or above it, gives other strengths, by resonance.", "Polar modes are given at their transverse frequencies, with only the Raman area that is scattered within about 15 cm⁻¹ of those. Their longitudinal and oblique waves scatter at other frequencies, up to 939 cm⁻¹, and are left out of the lines, the total and the shares.", "The remaining notes are on the crystal's structure and ground state.", "Without spin–orbit coupling, a wide gap in r²SCAN of an oxide of Bi is typically within about 10% of the measured edge of absorption."]}, "run_times": {"this_property": ["r²SCAN DFPT Γ-point phonons, permittivity and Born charges with their ground state (25 atoms, 45 k-points, further k-points of its own for the field's response): 2.5 min on 16 vCPUs (Intel Xeon).", "r²SCAN DFPT Γ-point phonons with their ground state (25 atoms, 160 k-points): 8.2 min on 16 vCPUs (Intel Xeon).", "r²SCAN DFPT Raman tensors and χ⁽²⁾ with their ground state (25 atoms, 32 k-points, further k-points of its own for the field's response): 5.3 min on 16 vCPUs (Intel Xeon).", "Together these used 4.3 vCPU-hours."]}}